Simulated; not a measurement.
{"material": "P2₁2₁2₁ ZnO₂H₂(001) on Fd-3m Lu₂Ti₂O₇(100)", "family": "junctions of semiconductors and insulators", "design": {"substrate": "Lu2Ti2O7", "film": "ZnO2H2", "fit": 1}, "method": "One abrupt interface between two stoichiometric slabs in vacuum, at 0 K, with the film strained to the substrate. Indices are on the axes of each space group's standard setting. Each crystal was relaxed beforehand in r²SCAN+rVV10 in VASP. The learned potential PET-MAD ranked its faces and endings, and with D3 chose the arrangement, and but for magnetic metals and some other magnets set the film's thinning and inner displacements and each slab's far face, which DFT holds as they are. r²SCAN+rVV10 in our DFT code (PAW, 480 eV, dipole correction) relaxed up to 6 Å on each side of the interface, and the same atoms of each slab alone, for up to three pairs of endings. The values are those of the pair with the highest work of separation less the cost of its two cuts, which is the potential's less what the bare slabs gain in DFT. Band edges are those of the unstrained bulk crystals in HSE06, plus any spin–orbit shift from r²SCAN in VASP, lined up by the atoms' potentials in each slab's middle, and followed to the interface along any field there.", "check_against_measurements": {"summary": "The valence offsets were compared with published measurements on 103 pairs, whatever face was measured, and the conduction offsets on 40, many of them derived from measured gaps. They were 0.91 and 0.93 eV off (root mean square). Half of the valence offsets were within 0.38 eV, but 19 missed by over 1 eV, and the worst by 3.9 eV. Sorted afterwards, those with a face that is said to be made neutral by a partly filled plane, or with a warning of a field, did no better than predicting no change, and those with a gap of over 6 eV were about 1.2 eV off. The work and the dipole are unchecked. About a fifth of the library was added after this comparison: most of its magnets, ordered alloys and semimetals, every crystal of over 24 atoms, and those with Pr, Nd or a noble gas.", "properties": {"valence offset": {"bar": "missed, with a mean error in a change of 0.92 eV, against a bar of 0.35 and 1.76 for predicting no change", "least_change_taken_as_resolved": "0.95 eV"}, "conduction offset": {"bar": "missed, with a mean error in a change of 0.70 eV, against a bar of 0.35 and 1.42 for predicting no change", "least_change_taken_as_resolved": "0.95 eV"}}}, "known_limit": "Where our DFT code holds a lanthanide's 4f shell in the core, it uses pslibrary's PAW files with an added f projector. That projector was set by agreement with VASP, so a repeat in VASP isn't wholly independent.", "warnings": ["The 4f electrons of Lu are held in the core, as for a trivalent atom, by pslibrary's PAW files with an added f projector that was set by agreement with VASP.", "Nothing tests how far the two crystals would react in time, or whether this interface could be grown. Other faces, endings or oxygen contents can give very different values."], "caution": "Some of these results are doubtful; see the notes after them.", "substrate": {"formula": "Lu2Ti2O7", "space_group": "Fd-3m", "lattice_lengths_A": [9.937, 9.937, 9.937], "face": "(100)", "cells_in_the_ending": 1, "outer_planes_before_relaxing": "O, LuTi at 1.2 Å, O at 2.1 Å, O₄ at 2.5 Å (the cut goes through a plane of O₅, and leaves it partly filled, with O)", "on_the_relaxed_bare_face": "each element's outermost atom lies at a depth of 0.0 Å for O, 1.2 Å for Ti and 1.3 Å for Lu", "hse06_gap_eV": 4.27, "r2scan_rvv10_gap_without_spin_orbit_coupling_eV": 3.05, "spin_orbit_coupling_included": true, "bare_ionisation_energy_eV": 7.16, "bare_electron_affinity_eV": 2.89}, "film": {"formula": "ZnO2H2", "space_group": "P2_12_12_1", "lattice_lengths_A": [4.765, 5.058, 8.44], "face": "(001)", "cells_in_the_ending": 1, "outer_planes_before_relaxing": "O, ZnH at 0.5 Å, H at 0.7 Å, O at 1.2 Å", "on_the_relaxed_bare_face": "each element's outermost atom lies at a depth of 0.0 Å for O, 0.3 Å for H and 0.8 Å for Zn", "note": "The lattice lengths are the unstrained crystal's, and the bare levels the strained film's.", "hse06_gap_eV": 4.92, "r2scan_rvv10_gap_without_spin_orbit_coupling_eV": 3.35, "spin_orbit_coupling_included": true, "bare_ionisation_energy_eV": 8.45, "bare_electron_affinity_eV": 3.53}, "fit": "2 cells of ZnO₂H₂(001) on 1 of Lu₂Ti₂O₇(100), with [1-10] along [011], in 49.4 Å² and 188 atoms; the film is strained by +4.3% and −1.8% in the plane and −0.4% along its normal", "values": {"valence_offset_eV": -0.78, "conduction_offset_eV": -0.12, "work_of_separation_J_per_m2": 1.11, "shortest_distance_across_A": 1.99, "interface_dipole_eV": 0.52, "alignment": "between types I and II, as the two conduction edges are nearly level"}, "standard_errors": {}, "definitions": {"valence_offset_eV": "The film's valence edge less the substrate's.", "conduction_offset_eV": "The film's conduction edge less the substrate's.", "work_of_separation_J_per_m2": "The energy to part the interface into two relaxed slabs, with the film still strained.", "shortest_distance_across_A": "The shortest distance between an atom of the substrate and one of the film.", "interface_dipole_eV": "How far joining raises the film's levels against the substrate's, from where a common vacuum level puts them."}, "search": ["the learned potential PET-MAD, with D3's dispersion, relaxed 96 placings of 2 pairs of endings, and has a work of separation of 1.09 J/m² for this one", "Lu₂Ti₂O₇ ends, before relaxing and in one cell of its face, in O, LuTi at 1.2 Å, O at 2.1 Å, O₄ at 2.5 Å (the cut goes through a plane of O₅, and leaves it partly filled, with O)", "ZnO₂H₂ ends, before relaxing and in one cell of its face, in O, ZnH at 0.5 Å, H at 0.7 Å, O at 1.2 Å", "ZnO₂H₂ is chiral, and the search may have laid it in either hand"], "other_endings": ["in the same DFT with Lu₂Ti₂O₇ ending in O₂, LuTi at 1.2 Å, O at 2.1 Å, O₃ at 2.5 Å (the cut goes through a plane of O₅, and leaves it partly filled, with O₂), which ranks 0.12 J/m² behind: valence offset +0.70 eV, conduction offset +1.35 eV, dipole +0.05 eV and work of separation 1.10 J/m², with a bare ionisation energy of 9.10 eV for Lu₂Ti₂O₇ and Zn–O nearest across (its joined cell's furthest atom, of O, moved 0.76 Å; less sure, for a rearranged bare slab)"], "bonding": "shortest distance across 1.99 Å (O–Ti, the film's atom first); contacts within 1.17 times their covalent radii and 0.7 Å of both atoms' shortest: O–Ti 2.0 per nm² at 1.99 Å, Zn–O 6.1 per nm² at 1.99–2.13 Å, O–Lu 4.1 per nm² at 2.27–2.73 Å, Zn–Ti 2.0 per nm² at 2.66 Å", "structure": {"cell_A": [[7.027, 0.0, 0.0], [0.0, 7.027, 0.0], [0.0, 0.0, 56.0]], "symbols": "O Lu Ti O O O O O O Lu Lu Ti Ti O O O O O O O Lu Lu Ti Ti O O O O O O O Lu Lu Ti Ti O O O O O O O Lu Lu Ti Ti O O O O O O O Lu Lu Ti Ti O O O O O O O Lu Lu Ti Ti O O O O O O O Lu Lu Ti Ti O O O O O O Lu Ti O O Zn H H O O H H Zn O O Zn H H O O H H Zn O O Zn H H O O H H Zn O O Zn H H O O H H Zn O O Zn H H O O H H Zn O O Zn H H O O H H Zn O O Zn H H O O H H Zn O O Zn H H O O H H Zn O O Zn H H O O H H Zn O O Zn H H O O H H Zn O", "substrate_atoms": 88, "positions_from_the_learned_potential_A": [[5.33, 2.23, 7.24], [5.54, 0.49, 8.55], [5.23, 3.57, 8.43], [3.63, 4.05, 9.1], [3.73, 0.23, 9.48], [6.2, 5.16, 8.86], [1.24, 2.65, 9.53], [5.45, 2.34, 9.76], [0.02, 0.21, 10.04], [3.16, 2.17, 10.32], [3.47, 5.58, 10.77], [6.93, 5.45, 10.65], [0.15, 2.04, 10.78], [7.02, 3.74, 11.71], [3.5, 3.65, 11.91], [1.49, 5.78, 11.64], [5.72, 1.52, 12.11], [1.59, 1.59, 11.93], [5.48, 5.72, 11.68], [3.51, 6.97, 12.59], [1.81, 3.49, 13.26], [5.26, 3.48, 13.17], [5.3, 0.12, 13.19], [1.77, 0.03, 13.19], [0.0, 0.0, 14.03], [0.0, 3.51, 14.44], [2.05, 1.47, 14.44], [4.98, 5.56, 14.44], [2.05, 5.56, 14.44], [4.98, 1.47, 14.44], [3.51, 3.51, 14.85], [0.0, 5.27, 15.68], [0.0, 1.76, 15.68], [3.51, 1.76, 15.68], [3.51, 5.27, 15.68], [3.51, 7.03, 16.52], [0.0, 0.0, 16.93], [4.98, 2.05, 16.93], [2.05, 4.98, 16.93], [4.98, 4.98, 16.93], [2.05, 2.05, 16.93], [7.03, 3.51, 17.34], [5.27, 0.0, 18.17], [1.76, 7.03, 18.17], [1.76, 3.51, 18.17], [5.27, 3.51, 18.17], [3.51, 3.51, 19.0], [3.51, 7.03, 19.41], [5.56, 4.98, 19.41], [1.47, 2.05, 19.41], [5.56, 2.05, 19.41], [1.47, 4.98, 19.41], [0.0, 7.03, 19.82], [3.51, 1.76, 20.65], [3.51, 5.27, 20.65], [0.0, 5.27, 20.65], [0.0, 1.76, 20.65], [7.03, 3.51, 21.49], [3.51, 3.51, 21.89], [1.47, 5.56, 21.89], [5.56, 1.47, 21.89], [1.47, 1.47, 21.89], [5.56, 5.56, 21.89], [3.51, 7.03, 22.3], [1.78, 3.5, 23.16], [5.3, 3.6, 23.08], [5.23, 0.02, 23.15], [1.79, 6.89, 23.17], [0.0, 7.0, 23.82], [7.02, 3.48, 24.26], [1.97, 1.49, 24.53], [5.04, 5.52, 24.37], [2.1, 5.52, 24.36], [4.94, 1.32, 24.61], [3.63, 3.43, 24.87], [6.99, 5.25, 25.6], [6.95, 1.57, 25.43], [3.33, 1.72, 25.72], [3.8, 5.15, 25.79], [3.48, 6.99, 26.31], [0.34, 7.02, 26.75], [2.23, 4.78, 26.87], [5.17, 4.98, 26.92], [2.56, 2.07, 27.47], [7.01, 3.24, 26.78], [2.04, 6.67, 27.98], [1.26, 3.53, 27.91], [0.73, 5.05, 28.85], [4.4, 1.23, 48.76], [4.57, 2.87, 47.96], [3.2, 0.74, 48.06], [1.63, 4.19, 48.44], [2.42, 0.5, 47.42], [2.94, 3.45, 47.1], [3.31, 6.42, 46.49], [3.11, 4.25, 46.56], [2.07, 1.98, 46.17], [0.17, 2.26, 45.84], [2.81, 1.39, 44.46], [3.1, 6.49, 44.13], [4.32, 1.95, 43.88], [2.24, 1.81, 43.77], [5.06, 2.19, 43.28], [1.04, 2.69, 42.83], [4.15, 3.36, 42.34], [0.78, 1.97, 42.22], [1.83, 4.25, 41.99], [3.74, 3.95, 41.65], [4.62, 1.31, 40.27], [4.3, 3.22, 39.93], [3.07, 0.72, 39.69], [1.67, 4.4, 39.58], [2.34, 0.5, 39.08], [2.85, 3.51, 38.64], [3.26, 6.37, 38.13], [3.11, 4.24, 38.02], [2.07, 1.96, 37.78], [0.15, 2.26, 37.45], [2.8, 1.39, 36.07], [3.1, 6.5, 35.73], [4.33, 1.98, 35.5], [2.24, 1.81, 35.37], [5.06, 2.19, 34.88], [1.04, 2.69, 34.43], [4.18, 3.35, 33.99], [0.78, 1.97, 33.82], [1.85, 4.25, 33.61], [3.78, 3.94, 33.31], [4.51, 1.29, 31.85], [4.52, 3.27, 31.64], [2.98, 0.36, 31.25], [1.74, 4.52, 31.24], [2.22, 0.34, 30.63], [3.01, 3.73, 30.44], [3.86, 6.25, 29.95], [3.31, 4.44, 29.78], [2.16, 2.14, 30.17], [0.47, 2.28, 29.31], [0.89, 4.74, 48.76], [1.06, 6.38, 47.96], [6.71, 4.25, 48.06], [5.14, 0.68, 48.44], [5.93, 4.02, 47.42], [6.45, 6.96, 47.1], [6.82, 2.9, 46.49], [6.62, 0.74, 46.56], [5.58, 5.49, 46.17], [3.68, 5.77, 45.84], [6.33, 4.9, 44.46], [6.62, 2.98, 44.13], [0.81, 5.46, 43.88], [5.75, 5.32, 43.77], [1.55, 5.71, 43.28], [4.55, 6.21, 42.83], [0.63, 6.88, 42.34], [4.29, 5.48, 42.22], [5.34, 0.73, 41.99], [0.23, 0.43, 41.65], [1.1, 4.82, 40.27], [0.79, 6.73, 39.93], [6.59, 4.23, 39.69], [5.18, 0.89, 39.58], [5.85, 4.02, 39.08], [6.37, 7.03, 38.64], [6.77, 2.85, 38.13], [6.62, 0.72, 38.02], [5.58, 5.48, 37.78], [3.66, 5.78, 37.45], [6.31, 4.9, 36.07], [6.62, 2.99, 35.73], [0.81, 5.49, 35.5], [5.75, 5.32, 35.37], [1.55, 5.71, 34.88], [4.55, 6.21, 34.43], [0.61, 6.89, 33.81], [4.31, 5.44, 33.86], [5.3, 0.74, 33.57], [0.17, 0.44, 33.14], [1.07, 4.81, 31.91], [0.52, 6.6, 31.41], [6.67, 4.24, 31.05], [5.1, 0.88, 31.17], [5.9, 3.94, 30.53], [6.15, 7.02, 30.15], [6.82, 2.86, 29.8], [6.5, 0.74, 29.61], [5.78, 5.35, 28.86], [3.82, 5.73, 29.14]], "relaxed_positions_A": [[5.33, 2.23, 7.24], [5.54, 0.49, 8.55], [5.23, 3.57, 8.43], [3.63, 4.05, 9.1], [3.73, 0.23, 9.48], [6.2, 5.16, 8.86], [1.24, 2.65, 9.53], [5.45, 2.34, 9.76], [0.02, 0.21, 10.04], [3.16, 2.17, 10.32], [3.47, 5.58, 10.77], [6.93, 5.45, 10.65], [0.15, 2.04, 10.78], [7.02, 3.74, 11.71], [3.5, 3.65, 11.91], [1.49, 5.78, 11.64], [5.72, 1.52, 12.11], [1.59, 1.59, 11.93], [5.48, 5.72, 11.68], [3.51, 6.97, 12.59], [1.81, 3.49, 13.26], [5.26, 3.48, 13.17], [5.3, 0.12, 13.19], [1.77, 0.03, 13.19], [0.0, 0.0, 14.03], [0.0, 3.51, 14.44], [2.05, 1.47, 14.44], [4.98, 5.56, 14.44], [2.05, 5.56, 14.44], [4.98, 1.47, 14.44], [3.51, 3.51, 14.85], [0.0, 5.27, 15.68], [0.0, 1.76, 15.68], [3.51, 1.76, 15.68], [3.51, 5.27, 15.68], [3.51, 7.03, 16.52], [0.0, 0.0, 16.93], [4.98, 2.05, 16.93], [2.05, 4.98, 16.93], [4.98, 4.98, 16.93], [2.05, 2.05, 16.93], [7.03, 3.51, 17.34], [5.27, 0.0, 18.17], [1.76, 7.03, 18.17], [1.76, 3.51, 18.17], [5.27, 3.51, 18.17], [3.51, 3.51, 19.0], [3.51, 7.03, 19.41], [5.56, 4.98, 19.41], [1.47, 2.05, 19.41], [5.56, 2.05, 19.41], [1.47, 4.98, 19.41], [0.0, 7.03, 19.82], [3.51, 1.76, 20.65], [3.51, 5.27, 20.65], [0.0, 5.27, 20.65], [0.0, 1.76, 20.65], [7.03, 3.51, 21.49], [3.51, 3.51, 21.89], [1.47, 5.56, 21.89], [5.56, 1.47, 21.89], [1.47, 1.47, 21.89], [5.56, 5.56, 21.89], [3.51, 7.03, 22.3], [1.77, 3.49, 23.15], [5.31, 3.63, 23.05], [5.23, 0.02, 23.15], [1.79, 6.88, 23.17], [-0.0, 7.01, 23.8], [7.02, 3.46, 24.22], [1.98, 1.5, 24.53], [5.06, 5.49, 24.34], [2.06, 5.48, 24.35], [4.94, 1.29, 24.63], [3.64, 3.41, 24.82], [6.96, 5.23, 25.56], [6.96, 1.56, 25.38], [3.35, 1.71, 25.71], [3.8, 5.13, 25.77], [3.44, 6.97, 26.26], [0.38, 7.0, 26.65], [2.28, 4.73, 26.87], [5.18, 4.98, 26.88], [2.58, 2.01, 27.56], [7.01, 3.23, 26.72], [2.03, 6.63, 27.91], [1.21, 3.55, 27.91], [0.69, 5.09, 28.76], [4.4, 1.27, 48.67], [4.56, 2.91, 47.87], [3.19, 0.78, 47.98], [1.62, 4.23, 48.35], [2.41, 0.55, 47.33], [2.93, 3.49, 47.01], [3.3, 6.46, 46.4], [3.1, 4.29, 46.47], [2.06, 2.02, 46.08], [0.16, 2.3, 45.75], [2.81, 1.43, 44.37], [3.09, 6.54, 44.04], [4.31, 1.99, 43.79], [2.23, 1.85, 43.68], [5.06, 2.23, 43.19], [1.03, 2.73, 42.74], [4.14, 3.4, 42.25], [0.77, 2.01, 42.13], [1.82, 4.29, 41.9], [3.74, 3.99, 41.56], [4.61, 1.35, 40.18], [4.29, 3.26, 39.84], [3.07, 0.76, 39.6], [1.66, 4.44, 39.49], [2.33, 0.54, 38.99], [2.84, 3.55, 38.55], [3.25, 6.41, 38.04], [3.1, 4.28, 37.93], [2.06, 2.0, 37.69], [0.14, 2.3, 37.36], [2.79, 1.43, 35.98], [3.1, 6.54, 35.64], [4.32, 2.02, 35.41], [2.23, 1.85, 35.28], [5.06, 2.23, 34.79], [1.03, 2.73, 34.34], [4.17, 3.39, 33.9], [0.78, 2.0, 33.73], [1.83, 4.29, 33.51], [3.76, 3.98, 33.22], [4.51, 1.32, 31.77], [4.48, 3.3, 31.56], [2.99, 0.44, 31.19], [1.7, 4.52, 31.13], [2.27, 0.36, 30.52], [3.02, 3.71, 30.28], [3.77, 6.28, 29.88], [3.36, 4.43, 29.68], [2.48, 2.04, 29.69], [0.54, 2.31, 29.3], [0.88, 4.78, 48.67], [1.05, 6.43, 47.87], [6.7, 4.29, 47.98], [5.13, 0.72, 48.35], [5.92, 4.06, 47.33], [6.45, 7.0, 47.01], [6.81, 2.94, 46.4], [6.62, 0.78, 46.47], [5.58, 5.53, 46.08], [3.67, 5.81, 45.75], [6.32, 4.94, 44.37], [6.61, 3.02, 44.04], [0.8, 5.5, 43.79], [5.75, 5.36, 43.68], [1.54, 5.75, 43.19], [4.54, 6.25, 42.74], [0.63, 6.92, 42.25], [4.28, 5.52, 42.13], [5.33, 0.77, 41.9], [0.22, 0.47, 41.56], [1.1, 4.86, 40.18], [0.78, 6.78, 39.84], [6.58, 4.27, 39.6], [5.17, 0.93, 39.49], [5.84, 4.06, 38.99], [6.36, 7.07, 38.55], [6.77, 2.89, 38.04], [6.61, 0.76, 37.93], [5.57, 5.52, 37.69], [3.66, 5.82, 37.36], [6.3, 4.94, 35.98], [6.61, 3.03, 35.64], [0.81, 5.53, 35.41], [5.75, 5.36, 35.28], [1.54, 5.75, 34.79], [4.54, 6.25, 34.34], [0.62, 6.92, 33.74], [4.3, 5.47, 33.77], [5.31, 0.77, 33.49], [0.18, 0.48, 33.07], [1.09, 4.87, 31.81], [0.57, 6.69, 31.33], [6.65, 4.32, 31.04], [5.11, 0.9, 31.1], [5.89, 4.01, 30.5], [6.18, 7.08, 30.07], [6.94, 2.86, 29.85], [6.52, 0.81, 29.56], [5.75, 5.4, 28.86], [3.82, 5.8, 29.04]], "largest_force_eV_per_A": 0.076}, "notes_on_the_results": {"warnings": ["Lu₂Ti₂O₇'s bare levels, and so the dipole, are those of its partly filled plane, and may be far from a real surface's. So may the line-up, where the crystals hardly bond."]}, "run_times": ["structure search with the learned potential PET-MAD and D3 (188 atoms): 1,410 s on 16 vCPUs (AMD EPYC).", "r²SCAN+rVV10 potentials and edges of a bulk crystal in our DFT code (22 atoms): 30 s on 16 vCPUs (AMD EPYC).", "HSE06 band edges of a bulk crystal in our DFT code (22 atoms): 35 s on 60 vCPUs (AMD EPYC).", "r²SCAN+rVV10 potentials and edges of a bulk crystal in our DFT code (20 atoms): 7 s on 16 vCPUs (AMD EPYC).", "HSE06 band edges of a bulk crystal in our DFT code (20 atoms): 19 s on 16 vCPUs (AMD EPYC).", "r²SCAN+rVV10 relaxation of a slab in our DFT code, 4 runs (88 to 188 atoms): 256 to 2,366 s each on 16 vCPUs (Intel Xeon).", "r²SCAN+rVV10 single point of a slab in our DFT code, 4 runs (88 to 188 atoms): 237 to 2,147 s each on 16 vCPUs (Intel Xeon).", "r²SCAN+rVV10 relaxation of a slab in our DFT code (100 atoms): 30 s on 16 vCPUs (Intel Xeon).", "r²SCAN+rVV10 single point of a slab in our DFT code (100 atoms): 54 s on 16 vCPUs (Intel Xeon)."]}